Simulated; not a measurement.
{"film": "amorphous In–Ga–Zn oxide (In:Ga:Zn = 1:1:2)", "defect": "one F in place of an O", "series": "F atoms in place of O in amorphous In–Ga–Zn oxide (In:Ga:Zn = 1:1:2), from site to site", "method": "Plane-wave PAW DFT in our DFT code, at the one k-point (¼, ¼, ¼) and at the film's own fixed lattice. r²SCAN found the structures, with the middle of a smooth cutoff at 330 eV in the searches and then at 540 eV. HSE06, DD-PBE0 and HISS are single points at those structures, at 510 eV. DD-PBE0 has 1/ε∞ = 0.28 of exact exchange, by the film's calculated ε∞, and HISS is a double range-separated hybrid. An even number of electrons was relaxed without spin, and then tested for a lower magnetic state in r²SCAN, but not in the hybrids. \"HSE06, relaxed\" is no single point, but has each structure converged again in HSE06. At each charge DFT relaxed starting structures about the site. Where a first round of those gave a form of the wanted sort, with an even number of electrons, a learned potential proposed more. The lowest form of that sort was taken, which needn't be the lowest in the cell. Where hops were searched, it then settled, step by step, into any lower minimum that it reaches with its charge kept, either over less than 0.2 eV or, if that minimum is no hop away, by a way no higher than its lowest hop. The film wasn't annealed about it. At +1 it's the ion F⁻ at the chosen O's site, or within 2.5 Å of it. At −1, r²SCAN searched for a form that traps two further electrons on metals, of which one lies within 4.2 Å of that site or of the ion. Where there is none, or the level (+1/−1) lies over the conduction edge, it's a shallow donor as far as this search shows, and any such trap is at most metastable. Its starts had the ion at or beside its site, so that form and level are for an ion that has had no time to diffuse away. Parting into a neutral vacancy and a distant ion is often lower, and is estimated apart, where both were calculated. That adds the vacancy's formation energy to that of the added ion that is its cell's lowest in r²SCAN, with no interaction or barrier. Charge 0 wasn't searched, since all three traps of one electron that we tested gave it to the band in a larger cell. A hop moves the defect by over 1.5 Å, or changes which anions are bonded to each other. It keeps its charge all the way, and in r²SCAN has a barrier back of at least 0.15 eV. Ways on which the charge leaves for a band weren't aimed at, and don't count. A move of under 2.5 Å counts only if the ion both loses a metal and gains one. Changing places with an O was hardly searched. A hop may only cross the void that it's in, and leaving that can take several times as much, so the lowest doesn't show how mobile it is. Its hops were aimed at places between the film's atoms. Most leave its own site vacant, though an O may move in. Those by way of a second vacancy, which may be far lower, weren't searched. A hop's barrier is r²SCAN's highest saddle over the start, with no zero-point energy or correction for images. Where it has several, those within 0.1 eV of that one were tested too, and some lower ones, as where its prefactor is large. Its rate adds the waiting time over any of them that lengthens the wait by a quarter or more in some method. An untested one may still be the slowest. A rate is along that one way, and counts no time in any minimum but the start. A hop's end may fall further. A single hop may be undone, so these aren't the activation energies of diffusion. Climbing-image nudged elastic bands (NEBs) ran towards the likeliest neighbouring minima. A saddle was sought at each hump, and any that converged was relaxed down both sides, until saddles, or NEBs with no hump, joined the two ends, or a few rounds had run. The lowest hops found are given, with each sort of end in turn. Rates are from harmonic transition-state theory with quantum modes and no thermal expansion, times Skodje and Truhlar's tunnelling factor for a parabolic barrier. A prefactor is one saddle's rate divided by exp(−barrier/kT), so it includes the zero-point energy, which the barrier leaves out. Every method's rate has r²SCAN's prefactor, in which any other mode within 15 cm⁻¹ of zero counts as 15. The modes are the whole cell's, at the lower cutoff. Structures and charges are r²SCAN's. A way that was still unjoined after a few rounds of NEBs was dropped, unless those put it under every joined hop, in which case more were run. In, Ga and Zn count as bonded to O, F or N within 2.65, 2.35 and 2.5 Å, and to Cl within 0.35 more. Two anions are bonded within 2.1 Å, or 2.3 with Cl. A metal's count of O leaves out an added O₂. Its bond to O is broken or made if it passes that length by 0.15 Å on both sides.", "film's_making": "The film is modelled by 8 cubic, periodic and stoichiometric cells of 162 atoms, with no surface and no hydrogen of their own. A learned potential cooled each from a melt, at 30 K/ps from 1,900 to 700 K, at no pressure. Most compositions were cooled more slowly, but those like this one then tend to crystallise. r²SCAN relaxed the cells to zero pressure, though a cube keeps a shear stress of about 1 GPa, and aged them: it put a vacancy (neutral, and +2) or a proton at each O, or a hydride beside each metal atom, relaxed, undid that and relaxed again, and kept any form that was over 0.04 eV lower with no O–O or metal–metal bond. A wider search can still find lower ones. A sputtered or ALD film isn't made so, and its structure may differ.", "known_errors": "At 14 sites of seven such defects in two compositions, r²SCAN's search was repeated with about twice the starts and paths. Two, of F and Cl in an O's place, found lower starts and hadn't ended. Of the others' 14 lowest barriers, eight stayed within 0.05 eV, and six fell, by 3 to 23%, so a lower hop is often missed. Converged again in cells four times as large, in r²SCAN at the lower cutoff, 13 barriers moved by 0.06 eV (root mean square; 4% of their mean), and one of them by about 20%. Another, which moves 26 atoms, didn't converge there. At the same structures, 94 r²SCAN barriers, none of them O₂'s, differed in VASP by 0.05 eV (root mean square; 4% of their mean), and the oxide ion's by 9%. Against the RPA at the same structures, 131 barriers of F, Cl, N₂ and the oxide ion differed by 8% in r²SCAN, 4% in HSE06, 5% in DD-PBE0 and 14% in HISS (root mean squares, over their mean of 1.3 eV). These defects' prefactors weren't tested, and nor was the harmonic approximation.", "lab_check": "We know of no measured barrier or rate that is surely this defect's, so these values are unchecked.", "cell": {"atoms": "In18 Ga18 Zn36 O90", "side_Å": 12.91, "film's_density_g/cm³": 5.67}, "site": "cell 7, site 139 (GaZn3), an O that was chosen at random, apart from its cell's others", "charges": [{"charge": "+1", "start": {"it_is": "a fluoride ion", "its_anions": [{"atom": "F", "its_metals_(and_how_many_O_each_has)": "Zn at 2.04 Å (3 O), Zn at 2.10 Å (3 O), Zn at 2.17 Å (3 O), Ga at 2.34 Å (4 O)", "Bader_charge_e": -0.8}]}, "search": "18 relaxations at neighbouring places, 10 NEBs and 11 saddles, some of which may be the same", "hops": [{"hop": "F moves to another place", "its_move_Å": 4.36, "its_metals": {"kept": "none", "lost": "GaZn3", "gained": "Zn3"}, "from_its_site_at_the_start_and_the_end_Å": [0.2, 4.4], "an_O_ends_within_1_Å_of_where_it_was": false, "saddles_on_the_way": 1, "film's_change": {"furthest_move": "F by 4.36 Å", "move_over_0.5_Å": "1 F and 1 Zn", "bonds_broken": "1 Zn–O"}, "saddle": {"its_unstable_mode_moves_most": "F", "its_anions": [{"atom": "F", "its_metals_(and_how_many_O_each_has)": "Zn at 2.02 Å (3 O), Zn at 2.15 Å (4 O), Ga at 2.26 Å (4 O)", "Bader_charge_e": -0.81}], "atoms_within_3.5_Å_of_the_moving_F_xyz": "F 0.00 0.00 0.00; Zn -1.51 -1.06 0.82; Zn 1.44 0.44 -1.54; Ga -0.45 2.21 -0.05; O -0.35 1.78 1.71; O 0.57 -1.09 -2.26; Zn 0.59 0.31 2.51; O 1.18 2.31 -0.92; O -0.76 -1.15 2.54; O -1.72 1.93 -1.33; O -1.79 -2.57 -0.29; O -3.28 -0.08 0.77; Ga 1.25 -2.67 -1.68; Zn -3.23 0.91 -0.80; O 2.39 -2.53 -0.28", "imaginary_wavenumber_cm⁻¹": 49}, "end": {"it_is": "a fluoride ion", "its_anions": [{"atom": "F", "its_metals_(and_how_many_O_each_has)": "Zn at 2.08 Å (3 O), Zn at 2.11 Å (3 O), Zn at 2.12 Å (4 O)", "Bader_charge_e": -0.79}]}, "end_over_the_start_eV": {"r²SCAN": 1.69, "HSE06": 1.67, "DD-PBE0": 1.67, "HISS": 1.64, "HSE06, relaxed": 1.67}, "barrier_eV": {"r²SCAN": 1.9, "HSE06": 1.9, "DD-PBE0": 1.91, "HISS": 1.91, "HSE06, relaxed": 1.9}, "barrier's_range_across_methods": {"eV": 0.01, "percent_of_their_mean": 1}, "zero-point_change_eV": 0.0, "rates": {"100 °C": {"prefactor_THz": 75.0, "log10_of_the_rate_per_second": {"r²SCAN": -11.8, "HSE06": -11.8, "DD-PBE0": -11.9, "HISS": -11.9, "HSE06, relaxed": -11.7}, "range_in_decades": 0.2}, "250 °C": {"prefactor_THz": 89.0, "log10_of_the_rate_per_second": {"r²SCAN": -4.4, "HSE06": -4.4, "DD-PBE0": -4.5, "HISS": -4.4, "HSE06, relaxed": -4.3}, "range_in_decades": 0.1}, "400 °C": {"prefactor_THz": 95.0, "log10_of_the_rate_per_second": {"r²SCAN": -0.3, "HSE06": -0.2, "DD-PBE0": -0.3, "HISS": -0.3, "HSE06, relaxed": -0.2}, "range_in_decades": 0.1}}}], "barriers_of_the_other_hops_that_were_found,_in_r²SCAN_at_the_lower_cutoff_eV": [2.61, 2.68, 2.77, 2.85, 2.94]}], "note_on_the_runs": "A run of rough relaxations has up to four, with the time of all and the steps of the longest.", "run_times": ["rough r²SCAN relaxations of a search, in our DFT code, 5 runs (162 atoms): 648 to 1,222 s each on 4 vCPUs (AMD EPYC, Intel Xeon).", "rough r²SCAN bands, with their saddles and descents, in our DFT code, 10 runs (162 atoms): 1,223 to 4,300 s each on 4 vCPUs (AMD EPYC, Intel Xeon).", "r²SCAN saddle search and single point, in our DFT code (162 atoms): 392 s on 8 vCPUs (Intel Xeon).", "single points in HSE06, DD-PBE0, HISS, with the search for lower states, in our DFT code, 2 runs (162 atoms): 43 s each on one H100.", "HSE06 saddle search and single point, in our DFT code (162 atoms): 31 s on one H100.", "r²SCAN relaxation and single point, in our DFT code (162 atoms): 532 s on 8 vCPUs (Intel Xeon).", "HSE06 relaxation and single point, in our DFT code (162 atoms): 23 s on one H100.", "the whole cell's rough r²SCAN force constants, by finite differences, in our DFT code, 2 runs (162 atoms): 192 to 217 s each on one H100."]}